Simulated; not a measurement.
{"formula": "Pd3ScS4", "space_group": "Pm-3n", "property": "orbital make-up of the electronic states", "method": {"name": "r²SCAN, with Löwdin's projections of the states", "program": "our DFT code", "known_error": "In our tests on 61 crystals, our DFT code and VASP agreed within 0.05 eV on a centre and 1 point on a share nine times in ten, but another choice of orbitals often changes a share by 10 to 60% of itself, and typically moves a centre by 0.1 eV, or by 0.3 for an early metal's d and 0.7 for a metal's p."}, "notes": ["Our DFT code projects the states on free atoms' orbitals, made orthogonal by Löwdin's method, and our own script averages over energy, so counts and shares are approximate.", "A shell's centre is the mean energy of the middle 80% of its filled states, over all its element's atoms, and its marks are the means around their 10% and 90% points. Its count includes its share of the bonds, so a formally empty shell has one too.", "Energies are from the Fermi level, and states are counted down to −12 eV, or −17 for Sc 3d and S 3p. A shell may have gaps between its marks, so its centre is a mean and needn't be a level. Weight in a distant band can pull a mark far out, and the centre too.", "Densities of states are of both spins, and are converged to about 5%, except beside narrow peaks and in dips. Those at the Fermi level are averaged over about 0.1 eV, so beside a steep edge they take in its tail.", "The rest of the states lies in shells that aren't named, such as most elements' outer s, or in no orbital, as between the atoms. Most metals' empty p shells aren't projected on, so their neighbours' counts and shares take in part of that weight.", "The d shell of Sc is wide enough to take in part of the neighbours' states, so its weight in the filled states and at the Fermi level can be too high."], "structure": {"cell": {"a": 6.594}, "sites": [["Pd", "6c", 0.25, 0, 0.5], ["Sc", "2a", 0, 0, 0], ["S", "8e", 0.25, 0.25, 0.25]], "relaxed_in": "r²SCAN", "starting_structure": "a guess, made by putting other elements into another crystal's structure, and relaxing or resizing it with learned potentials"}, "values": {"filled_shells": {"Pd 4d": {"electrons_per_atom": 8.9, "centre_eV": -3.56, "lower_mark_eV": -6.4, "upper_mark_eV": -1.9}, "Sc 3d": {"electrons_per_atom": 1.5, "centre_eV": -3.76, "lower_mark_eV": null, "upper_mark_eV": -1.6}, "S 3p": {"electrons_per_atom": 4.6, "centre_eV": -4.7, "lower_mark_eV": -6.9, "upper_mark_eV": -1.9}}, "states_at_the_fermi_level_per_eV_per_atom": 0.49, "mean_states_per_eV_per_atom_in_ranges_from_the_fermi_level": {"−1.5 to 0 eV": 0.19, "−0.3 to 0 eV": 0.3, "0 to 0.3 eV": 0.36, "0 to 1.5 eV": 0.85}, "shares_at_the_fermi_level_percent": {"Pd 4d": 40, "S 3p": 33, "Sc 3d": 9, "the rest": 18}, "states_at_the_fermi_level_per_eV_per_atom_of_its_element": {"Pd 4d": 0.52, "Sc 3d": 0.36, "S 3p": 0.32}}, "ground_state": {"method": "r²SCAN", "program": "our DFT code", "energy_above_hull_meV_per_atom": 113, "magnetic_order": "none"}, "notes_on_the_results": {"notes": ["Part of Sc 3d lies far down, among the s bands, which pull its lower mark down to −9.7 eV, so that isn't given as a value.", "Within 1.5 eV of the Fermi level the density of states, per eV and atom and averaged over about 0.1 eV, is highest (2.18) at +0.95 eV. It stays above half of that from +0.83 to +1.13 eV. Within 1.5 eV of the Fermi level it is lowest (0.018) at −1.00 eV."]}, "run_times": {"this_property": ["Our DFT code, r²SCAN single point with density of states (16 atoms, 6×6×6 k-mesh, 10×10×10 k-mesh for the density of states): 16 s on 16 vCPUs (AMD EPYC)."]}}